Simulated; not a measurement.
{"title": "O dissolved in Nb₄N₃, between its sites and at its vacancies", "series": ["Light impurities in Nb₄N₃, at N vacancies", "Light impurities in Nb₄N₃, at Nb vacancies", "Light impurities in Nb₄N₃, between the sites", "O in conducting nitrides, at vacancies", "O in conducting nitrides, between the sites"], "method": "Plane-wave PAW DFT in VASP 6.6.1, in a neutral periodic cell of the ideal crystal, of fixed size, with no spin–orbit coupling. The supercells have no spin, though PBEsol tested the guest's main structures for a moment. The learned potentials PET-OMat-S 1.0 and PET-MAD-S 1.6 proposed structures and shaped the optimiser's steps, and give none of the values. r²SCAN relaxed them with quicker settings: a coarse 2×2×2 k-mesh, a smearing of 0.2 eV, a cutoff of 400 eV, and softer PAW datasets, some with fewer semicore shells. Those also gave the guest's force constants, by central differences with the host held still. Its final energies are single points at 500 eV, with the recommended or harder datasets, on a 5×5×5 mesh in the coarse mesh's density (Harris's energy), extrapolated from a smearing of 0.1 eV to none. For those each structure was given any symmetry that it had within 0.1 Å, and stretched to those datasets' lattice, which was relaxed at 800 eV. r²SCAN+rVV10, PBEsol and RPBE gave single points at those structures on the coarse mesh, stretched to each one's own lattice (for r²SCAN+rVV10 only to first order, by the pressure), and take r²SCAN's correction for the mesh and its force constants. Each relaxed its own gases and elements.", "search": "Each potential relaxed the guest from starts all over the crystal and within 2.8 Å of each vacancy, and shook the lowest forms. Forms with a neighbour of another element in the vacancy, and the guest at that neighbour's site, were also sought. r²SCAN screened the unlike low ones by single points, and relaxed the likeliest. A lower form can be missed, and the guest meets no other defect or guest. Twenty random cases were searched again, harder and from another seed but with the same potentials. They gave no lower interstitial, and one trap that was 0.04 eV lower. ", "definitions": "A solution energy is that of putting one guest atom in the crystal, in the lowest form found, and is positive where that costs energy. It's static unless it has the zero-point energies, of the guest and the gas alone. At a vacancy the guest may take the empty site or lie beside it, and the removed atom joins its own pure element (N₂ gas; body-centred cubic Nb), so those energies are lower in a crystal that is poor in that element, and the sites are not for one equilibrium. A binding energy is that gained when an interstitial guest meets a vacancy that is already there. A solubility is the guests per host atom in equilibrium with 1 bar of each named gas, for an ideal gas and guests that don't meet. Above about −2 it only says how far the guest's activity must fall for the solution to be dilute, and any compound that the guest forms with the host would cap it. Values at a temperature count the guest's own harmonic vibrations and its equivalent places, but not the host's vibrations, expansion, melting or changes of phase, which can be worth a decade or two. A relaxation volume is the defect's swelling of the crystal at a fixed shape: the rise in the cell's pressure times its volume, over the bulk modulus for an even scaling of the perfect crystal. A free crystal's can differ much where the crystal is anisotropic or its atoms shift under pressure, and a small one even in sign. The strain energy is roughly what the even swelling would release, and hasn't been taken off.", "known_errors": "We found no sound measurement for this sort of guest and host, so these values are unchecked. In tests, a still finer mesh moved solution and binding energies by up to 0.07 eV (6%) in eight cases, harder datasets at 600 eV by up to 0.04 eV (1%) in six, and a self-consistent density moved five solution energies by up to 0.03 eV (1%). Seventeen metals' vacancies were within 3% of a second program's. The fine mesh's own correction can be 0.6 eV (20 to 60%), so the other methods, which borrow it, aren't wholly independent. The cell's size wasn't tested. Relaxation volumes come from the coarse mesh, and were up to 12% off for five interstitials, and probably about 20% for copper's vacancy, though one doubtful test gave 50%.", "doubts": ["Some of these results are doubtful; see the notes after them."], "host": {"name": "Nb₄N₃", "structure": "Nb₄N₃ type, which is rock salt with ordered vacancies on a quarter of the nitrogen sites", "space_group": "I4/mmm (139)", "r²SCAN lattice constants, Å": [4.394, 4.394, 8.611], "r²SCAN bulk modulus, under a uniform stretch with no relaxation, GPa": 301, "supercell": "112 sites, about 12 Å or more from their images", "formation energy, eV per atom": {"r²SCAN": -1.14, "r²SCAN+rVV10": -1.21, "PBEsol": -1.19, "RPBE": -0.85}, "r²SCAN mean Bader charges, e": {"Nb": 1.34, "N": -1.79}}, "forms": {"as an interstitial": {"solution energy, eV": {"from O₂ gas": {"static": {"r²SCAN": -2.65, "r²SCAN+rVV10": -2.78, "PBEsol": -2.67, "RPBE": -1.99}, "with zero-point energies": {"r²SCAN": -2.63, "r²SCAN+rVV10": -2.76, "PBEsol": -2.65, "RPBE": -1.97}}, "from H₂O, leaving H₂": {"static": {"r²SCAN": -0.16, "r²SCAN+rVV10": -0.29, "PBEsol": -0.04, "RPBE": 0.37}, "with zero-point energies": {"r²SCAN": -0.4, "r²SCAN+rVV10": -0.52, "PBEsol": -0.27, "RPBE": 0.15}}}, "agreement": "r²SCAN, r²SCAN+rVV10, PBEsol and RPBE put the static solution energy from O₂ gas from -2.78 to -1.99 eV, a spread of 30% of r²SCAN's value.", "log₁₀ of the solubility in this form": {"under O₂": {"100 °C": {"r²SCAN": 31.2, "r²SCAN+rVV10": 32.9, "PBEsol": 31.5, "RPBE": 22.2}, "400 °C": {"r²SCAN": 15.3, "r²SCAN+rVV10": 16.3, "PBEsol": 15.5, "RPBE": 10.4}, "800 °C": {"r²SCAN": 8.1, "r²SCAN+rVV10": 8.6, "PBEsol": 8.1, "RPBE": 4.9}}, "under H₂O and H₂": {"100 °C": {"r²SCAN": 2.9, "r²SCAN+rVV10": 4.6, "PBEsol": 1.1, "RPBE": -4.5}, "400 °C": {"r²SCAN": 0.8, "r²SCAN+rVV10": 1.7, "PBEsol": -0.2, "RPBE": -3.3}, "800 °C": {"r²SCAN": 0.0, "r²SCAN+rVV10": 0.6, "PBEsol": -0.6, "RPBE": -2.6}}}, "r²SCAN's lowest form": {"form": "The guest is on a site of N, 0.06 Å from its centre. An atom of N (3.0 Å from the guest) lies off the sites, or shares one.", "guest's nearest atoms' distances, Å": {"Nb": [2.25, 2.25, 2.3, 2.3, 2.33, 2.38]}, "guest's Bader charge, e": -1.42, "guest's Bader volume, Å³": 10.0, "quanta of the guest's vibrations, meV": [42, 45, 52], "relaxation volume, Å³": 4.0, "strain energy of the fixed cell, eV": 0.01, "atoms around the guest (x y z from it, Å)": "Nb 0.00 -0.21 2.24; Nb 0.00 -0.08 -2.25; Nb 2.29 -0.09 -0.15; Nb -2.29 -0.09 -0.15; Nb 0.00 -2.33 0.14; Nb 0.00 2.38 0.00; N 0.00 2.12 2.13; N 2.18 2.10 -0.02; N -2.18 2.10 -0.02; N 0.00 2.11 -2.20; N -2.20 -0.07 2.14; N 2.20 -0.07 2.14; N 0.00 -2.27 -2.15; N -2.19 -2.27 -0.01; N 2.19 -2.27 -0.01"}, "other low forms": [{"static energy over that form, eV": {"r²SCAN": 0.17, "r²SCAN+rVV10": 0.18, "PBEsol": 0.22, "RPBE": 0.17}, "in r²SCAN": {"form": "The guest lies 2.07 Å from the nearest site, which is one of Nb.", "guest's nearest atoms' distances, Å": {"Nb": [2.31, 2.31, 2.38, 2.38, 2.38, 2.38]}, "guest's Bader charge, e": -1.39, "guest's Bader volume, Å³": 10.7, "quanta of the guest's vibrations, meV": [35, 35, 41], "relaxation volume, Å³": 4.0, "strain energy of the fixed cell, eV": 0.01, "atoms around the guest (x y z from it, Å)": "Nb 0.00 0.00 2.31; Nb 0.00 0.00 -2.31; Nb 2.38 0.00 0.00; Nb 0.00 -2.38 0.00; Nb 0.00 2.38 0.00; Nb -2.38 0.00 0.00; N 2.20 0.00 -2.15; N 0.00 2.20 2.15; N 0.00 -2.20 -2.15; N -2.20 0.00 2.15; N 2.20 0.00 2.15; N 0.00 -2.20 2.15; N 0.00 2.20 -2.15; N -2.20 0.00 -2.15; N 2.20 2.20 0.00; N -2.20 -2.20 0.00; N 2.20 -2.20 0.00; N -2.20 2.20 0.00"}}]}, "at the N vacancy": {"site": "N has 2 kinds of site, and its lowest vacancy found is on the Wyckoff site 4d with or without the guest.", "lone vacancy's formation energy, eV": {"r²SCAN": 2.46, "r²SCAN+rVV10": 2.64, "PBEsol": 2.58, "RPBE": 1.76}, "solution energy, with the making of the vacancy, eV": {"from O₂ gas": {"static": {"r²SCAN": -1.32, "r²SCAN+rVV10": -1.29, "PBEsol": -1.25, "RPBE": -1.29}, "with zero-point energies": {"r²SCAN": -1.3, "r²SCAN+rVV10": -1.27, "PBEsol": -1.22, "RPBE": -1.26}}, "from H₂O, leaving H₂": {"static": {"r²SCAN": 1.17, "r²SCAN+rVV10": 1.2, "PBEsol": 1.39, "RPBE": 1.08}, "with zero-point energies": {"r²SCAN": 0.94, "r²SCAN+rVV10": 0.97, "PBEsol": 1.16, "RPBE": 0.86}}}, "binding energy, eV": {"static": {"r²SCAN": 1.13, "r²SCAN+rVV10": 1.15, "PBEsol": 1.16, "RPBE": 1.06}, "with zero-point energies": {"r²SCAN": 1.13, "r²SCAN+rVV10": 1.15, "PBEsol": 1.16, "RPBE": 1.05}}, "agreement": "r²SCAN, r²SCAN+rVV10, PBEsol and RPBE put the static binding energy from 1.06 to 1.16 eV, a spread of 9% of r²SCAN's value.", "log₁₀ of the vacancies per host atom that would trap half of the guests": {"100 °C": {"r²SCAN": -15.1, "r²SCAN+rVV10": -15.4, "PBEsol": -15.5, "RPBE": -14.2}, "400 °C": {"r²SCAN": -8.3, "r²SCAN+rVV10": -8.5, "PBEsol": -8.6, "RPBE": -7.8}, "800 °C": {"r²SCAN": -5.2, "r²SCAN+rVV10": -5.3, "PBEsol": -5.3, "RPBE": -4.8}}, "in r²SCAN": {"form": "The guest is on a site of N, 0.0 Å from its centre.", "guest's nearest atoms' distances, Å": {"Nb": [2.23, 2.23, 2.31, 2.31, 2.31, 2.31]}, "guest's Bader charge, e": -1.44, "guest's Bader volume, Å³": 9.8, "quanta of the guest's vibrations, meV": [46, 46, 53], "relaxation volume, Å³": 0.8, "strain energy of the fixed cell, eV": 0.0, "atoms around the guest (x y z from it, Å)": "Nb 0.00 0.00 2.23; Nb 0.00 0.00 -2.23; Nb 2.30 0.00 -0.12; Nb 0.00 -2.30 0.12; Nb -2.30 0.00 -0.12; Nb 0.00 2.30 0.12; N 0.00 -2.21 -2.15; N -2.21 0.00 2.15; N 2.21 0.00 2.15; N 0.00 2.21 -2.15; N -2.19 -2.19 0.00; N 2.19 2.19 0.00; N 2.19 -2.19 0.00; N -2.19 2.19 0.00"}}, "at the Nb vacancy": {"site": "Nb has 2 kinds of site, and its lowest vacancy found is on the Wyckoff site 4e with or without the guest.", "lone vacancy's formation energy, eV": {"r²SCAN": 1.65, "r²SCAN+rVV10": 1.87, "PBEsol": 2.04, "RPBE": 1.31}, "solution energy, with the making of the vacancy, eV": {"from O₂ gas": {"static": {"r²SCAN": -2.43, "r²SCAN+rVV10": -2.37, "PBEsol": -2.02, "RPBE": -2.03}, "with zero-point energies": {"r²SCAN": -2.41, "r²SCAN+rVV10": -2.35, "PBEsol": -2.0, "RPBE": -2.0}}, "from H₂O, leaving H₂": {"static": {"r²SCAN": 0.06, "r²SCAN+rVV10": 0.11, "PBEsol": 0.62, "RPBE": 0.34}, "with zero-point energies": {"r²SCAN": -0.17, "r²SCAN+rVV10": -0.12, "PBEsol": 0.39, "RPBE": 0.12}}}, "binding energy, eV": {"static": {"r²SCAN": 1.43, "r²SCAN+rVV10": 1.47, "PBEsol": 1.38, "RPBE": 1.35}, "with zero-point energies": {"r²SCAN": 1.42, "r²SCAN+rVV10": 1.46, "PBEsol": 1.38, "RPBE": 1.34}}, "agreement": "r²SCAN, r²SCAN+rVV10, PBEsol and RPBE put the static binding energy from 1.35 to 1.47 eV, a spread of 8% of r²SCAN's value.", "log₁₀ of the vacancies per host atom that would trap half of the guests": {"100 °C": {"r²SCAN": -19.1, "r²SCAN+rVV10": -19.7, "PBEsol": -18.5, "RPBE": -18.0}, "400 °C": {"r²SCAN": -10.5, "r²SCAN+rVV10": -10.8, "PBEsol": -10.2, "RPBE": -9.9}, "800 °C": {"r²SCAN": -6.5, "r²SCAN+rVV10": -6.7, "PBEsol": -6.3, "RPBE": -6.2}}, "in r²SCAN": {"form": "The guest is on a site of N, 0.12 Å from its centre. Site with no atom of its own within 0.7 Å: Nb (2.4 Å from the guest). An atom of N (4.5 Å from the guest) lies off the sites, or shares one.", "guest's nearest atoms' distances, Å": {"Nb": [2.24, 2.24, 2.24, 2.24, 2.25]}, "guest's Bader charge, e": -1.36, "guest's Bader volume, Å³": 10.9, "quanta of the guest's vibrations, meV": [49, 49, 49], "relaxation volume, Å³": -2.3, "strain energy of the fixed cell, eV": 0.0, "atoms around the guest (x y z from it, Å)": "Nb 0.00 2.24 -0.18; Nb -2.24 0.00 -0.18; Nb 2.24 0.00 -0.18; Nb 0.00 -2.24 -0.18; Nb 0.00 0.00 2.25; N 0.00 2.21 2.00; N -2.21 0.00 2.00; N 2.21 0.00 2.00; N 0.00 -2.21 2.00; N 0.00 2.21 -2.27; N -2.21 0.00 -2.27; N 2.21 0.00 -2.27; N 0.00 -2.21 -2.27"}}}, "notes_on_the_results": {"doubts": ["This crystal has empty places, and in the lowest interstitial at least one of its atoms has left its own site, which may take a high barrier. By the quicker settings, the guest in the undisturbed crystal lies about 0.1 eV higher, and would have a higher solution energy, a stronger binding to vacancies and perhaps a lower barrier, by up to that much."]}, "run_times": ["a perfect crystal, relaxed in r²SCAN in VASP, 3 runs (1 to 7 atoms): 56 to 2,608 s each on 32 vCPUs (AMD EPYC, Intel Xeon).", "a perfect crystal, relaxed in PBEsol in VASP, 2 runs (1 to 7 atoms): 43 to 1,751 s each on 32 vCPUs (AMD EPYC).", "a perfect crystal, relaxed in RPBE in VASP, 2 runs (1 to 7 atoms): 41 to 1,654 s each on 32 vCPUs (AMD EPYC, Intel Xeon).", "a perfect crystal, relaxed in r²SCAN+rVV10 in VASP, 2 runs (1 to 7 atoms): 102 to 1,977 s each on 32 vCPUs (AMD EPYC).", "a reference gas, relaxed in r²SCAN in VASP, with its vibrations, 4 runs (2 to 3 atoms): 197 to 478 s each on 16 vCPUs (AMD EPYC).", "a reference gas, relaxed in PBEsol in VASP, with its vibrations, 4 runs (2 to 3 atoms): 131 to 297 s each on 16 vCPUs (AMD EPYC, Intel Xeon).", "a reference gas, relaxed in RPBE in VASP, with its vibrations, 4 runs (2 to 3 atoms): 90 to 297 s each on 16 vCPUs (AMD EPYC, Intel Xeon).", "a reference gas, relaxed in r²SCAN+rVV10 in VASP, with its vibrations, 4 runs (2 to 3 atoms): 550 to 1,448 s each on 16 vCPUs (AMD EPYC).", "single points in r²SCAN and r²SCAN+rVV10 in VASP, with Bader charges by critic2, and r²SCAN's levels on the fine mesh, 12 runs (111 to 113 atoms): 3,075 to 15,125 s each on 32 vCPUs (AMD EPYC, Intel Xeon).", "a PBEsol single point in VASP, on the coarse mesh, 12 runs (111 to 113 atoms): 782 to 1,336 s each on 16 vCPUs (AMD EPYC, Intel Xeon).", "a RPBE single point in VASP, on the coarse mesh, 12 runs (111 to 113 atoms): 898 to 1,761 s each on 16 vCPUs (AMD EPYC, Intel Xeon).", "a search for forms and paths with the learned potential PET-OMat-S 1.0, which only proposes structures (113 atoms): 1,824 s on 8 vCPUs (AMD EPYC).", "a search for forms and paths with the learned potential PET-MAD-S 1.6, which only proposes structures (113 atoms): 3,883 s on 8 vCPUs (AMD EPYC).", "the choice of the next runs, with any further paths from the learned potential PET-OMat-S 1.0, 15 runs: 3 to 170 s each on 4 vCPUs (AMD EPYC, Intel Xeon).", "a r²SCAN single point in VASP, to screen a proposed structure, 165 runs (111 to 113 atoms): 605 to 1,966 s each on 16 vCPUs (AMD EPYC, Intel Xeon).", "a r²SCAN relaxation in VASP, with the guest's force constants, 12 runs (112 to 113 atoms): 3,392 to 12,127 s each on 32 vCPUs (AMD EPYC, Intel Xeon).", "a r²SCAN search for a saddle in VASP, with the guest's force constants and a descent to its ends, 12 runs (113 atoms): 6,790 to 15,013 s each on 32 vCPUs (AMD EPYC, Intel Xeon).", "PBEsol single points in VASP, with and without spin, 4 runs (112 to 113 atoms): 2,070 to 4,064 s each on 16 vCPUs (AMD EPYC, Intel Xeon).", "a search for single sites' forms with the learned potential PET-MAD-S 1.6, which only proposes structures, 2 runs (111 atoms): 788 to 935 s each on 4 vCPUs (AMD EPYC).", "a search for single sites' forms with the learned potential PET-OMat-S 1.0, which only proposes structures, 2 runs (111 atoms): 442 to 604 s each on 4 vCPUs (AMD EPYC).", "a r²SCAN relaxation in VASP, 4 runs (111 atoms): 1,963 to 5,336 s each on 32 vCPUs (AMD EPYC, Intel Xeon).", "a search for the guest's forms at a vacancy with the learned potential PET-OMat-S 1.0, which only proposes structures, 4 runs (112 atoms): 293 to 377 s each on 8 vCPUs (AMD EPYC).", "a search for the guest's forms at a vacancy with the learned potential PET-MAD-S 1.6, which only proposes structures, 2 runs (112 atoms): 462 to 535 s each on 8 vCPUs (AMD EPYC)."]}